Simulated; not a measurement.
{"series": "Local modes of v_Si–F_i in 4H-SiC, by charge", "what_changes": "the charge", "about": "These values are gathered from the members' own records, and the series may have further members that aren't given here. A pair of members is compared in the methods that have both. The methods disagree on it if two put it in opposite orders, each by more than any stated margin, and it's otherwise too close to tell if one is within that margin. Signs are counted likewise. A percentage is null where the mean size is within the margin. Agreement between methods doesn't show that they're right.", "quantities": [{"quantity": "the harmonic wavenumber of the highest local vibrational mode of the defect's light atoms and their neighbours, in cm⁻¹", "methods_and_checks": ["Plane-wave PAW DFT in VASP, by finite displacements, in cells of 64 to 224 sites. Each method relaxes the defect itself, on one fixed lattice. A mode counts as local only outside the host's phonon bands, so a defect with none may still vibrate faster than one whose mode lies in a gap between them. Another method's value is for the mode that is highest in r²SCAN, though it may not be that method's own highest. It's r²SCAN's value times their ratio, which may be from a smaller cell or fewer k-points. A small v is a vacancy. For modes of heavier atoms, r²SCAN passed a check against 45 measured lines in semiconductors, with none in an oxide. It found no mode for one. Its harmonic values of the rest were 2.0% off on average and 9% at worst, and its changes between defects in one host were 8% off, with the right sign in 269 of the 270 that were over 3%. HSE06 was about 2% off, and PBEsol and RPBE 3 to 4% too low."], "members": [{"member": "-3", "note": "In r²SCAN it lies 5% above the host's phonon bands, but so near them that the longest longitudinal optical waves, which the cell lacks, may reach it. The light atom with the largest share is F (37%), which is nearest to C at 1.41 Å.", "r²SCAN": 1003.0, "HSE06": 1072.0, "PBEsol": 992.0, "RPBE": 970.0}, {"member": "-2", "note": "In r²SCAN it lies 1% above the host's phonon bands, but so near them that the longest longitudinal optical waves, which the cell lacks, may reach it. The light atom with the largest share is F (31%), which is nearest to C at 1.43 Å.", "r²SCAN": 968.0, "HSE06": 1040.0, "PBEsol": 953.0, "RPBE": 935.0}, {"member": "-1", "note": "In r²SCAN no such mode was found. Its spin is undecided."}], "agreement": {"margin": 10.0, "all methods": {"on_each_member's_sign": {"agree": 2, "disagree": 0}, "on_each_pair's_order": {"agree": 1, "disagree": 0}}, "HSE06 against r²SCAN": {"on_each_member's_sign": {"agree": 2, "disagree": 0}, "on_each_pair's_order": {"agree": 1, "disagree": 0}, "mean_difference": 70.5, "mean_absolute_difference_as_percent_of_the_mean_size": 7.2, "mean_absolute_difference_in_changes_between_members_as_percent_of_their_mean_size": 8.6}, "PBEsol against r²SCAN": {"on_each_member's_sign": {"agree": 2, "disagree": 0}, "on_each_pair's_order": {"agree": 1, "disagree": 0}, "mean_difference": -13.0, "mean_absolute_difference_as_percent_of_the_mean_size": 1.3, "mean_absolute_difference_in_changes_between_members_as_percent_of_their_mean_size": 11.4}, "RPBE against r²SCAN": {"on_each_member's_sign": {"agree": 2, "disagree": 0}, "on_each_pair's_order": {"agree": 1, "disagree": 0}, "mean_difference": -33.0, "mean_absolute_difference_as_percent_of_the_mean_size": 3.3, "mean_absolute_difference_in_changes_between_members_as_percent_of_their_mean_size": 0.0}}}]}